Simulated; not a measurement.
{"formula": "Cs4UO5", "space_group": "I4/m", "property": "orbital make-up of the electronic states", "method": {"name": "r²SCAN, with Löwdin's projections of the states", "program": "our DFT code", "known_error": "In our tests on 61 crystals, our DFT code and VASP agreed within 0.05 eV on a centre and 1 point on a share nine times in ten, but another choice of orbitals often changes a share by 10 to 60% of itself, and typically moves a centre by 0.1 eV, or by 0.3 for an early metal's d and 0.7 for a metal's p."}, "notes": ["Our DFT code projects the states on free atoms' orbitals, made orthogonal by Löwdin's method, and our own script averages over energy, so counts and shares are approximate.", "A shell's centre is the mean energy of the middle 80% of its filled states, over all its element's atoms, and its marks are the means around their 10% and 90% points. Its count includes its share of the bonds, so a formally empty shell has one too.", "What a shell has below the lowest energy that is counted, as in the 2s bands of N, O and F, is left out, so its count can be short.", "Energies are from the valence-band top, and states are counted down to −12 eV, or −17 for Cs 5p. A shell may have gaps between its marks, so its centre is a mean and needn't be a level. Weight in a distant band can pull a mark far out, and the centre too.", "In reality the 5f states of U are much changed by spin–orbit coupling and by correlation, which are left out, so their figures are only a rough guide.", "The shares of the highest filled and the lowest empty state are means over any states that are degenerate with them. Those within 0.3 eV can differ, since a flatter band nearby can outweigh that state.", "The rest of the states lies in shells that aren't named, such as most elements' outer s, or in no orbital, as between the atoms. Most metals' empty p shells aren't projected on, so their neighbours' counts and shares take in part of that weight.", "The empty d shell of Cs isn't projected on, so the other atoms' shares take in part of that weight.", "The d shell of U is wide enough to take in part of the neighbours' states, so its weight in the filled states can be too high.", "These states are calculated without spin–orbit coupling, which would split Cs 5p.", "The remaining notes are on the crystal's structure and ground state.", "Where empty 5f levels set the gap, that in r²SCAN can be far narrower than a hybrid functional's, and we haven't tested it against measurement.", "With spin–orbit coupling a gap in r²SCAN is usually too narrow, so it needn't be nearer the real one than the gap without."], "values": {"filled_shells": {"Cs 5p": {"electrons_per_atom": 5.9, "centre_eV": -7.91, "lower_mark_eV": -8.7, "upper_mark_eV": -7.0}, "U 6d": {"electrons_per_atom": 1.8, "centre_eV": -2.58, "lower_mark_eV": -5.1, "upper_mark_eV": -1.4}, "U 5f": {"electrons_per_atom": 2.5, "centre_eV": -1.51, "lower_mark_eV": -2.3, "upper_mark_eV": -0.5}, "O 2p": {"electrons_per_atom": 4.8, "centre_eV": -1.62, "lower_mark_eV": -3.2, "upper_mark_eV": -0.1}}, "shares_within_0.3_eV_of_the_valence_band_top_percent": {"O 2p": 89, "U 5f": 2, "U 6d": 2, "the rest": 7}, "shares_within_0.3_eV_of_the_conduction_band_bottom_percent": {"U 5f": 99, "the rest": 1}, "shares_of_the_highest_filled_state_percent": {"O 2p": 89, "U 5f": 1, "the rest": 9}, "shares_of_the_lowest_empty_state_percent": {"U 5f": 97, "the rest": 3}}, "structure": {"cell": {"a": 9.639, "c": 5.095}, "sites": [["Cs", "8h", 0.1938, 0.3899, 0], ["U", "2a", 0, 0, 0], ["O", "2b", 0, 0, 0.5], ["O", "8h", 0.0716, 0.8051, 0]], "relaxed_in": "r²SCAN", "starting_structure": "a guess, made by putting other elements into another crystal's structure, and relaxing or resizing it with learned potentials"}, "ground_state": {"method": "r²SCAN", "program": "our DFT code", "energy_above_hull_meV_per_atom": 81, "magnetic_order": "none"}, "notes_on_the_results": {"notes": ["The highest energy at which Cs 5p holds most of the states is −7.23 eV, and the next band begins 3.75 eV above that.", "The remaining notes are on the crystal's structure and ground state.", "The crystal lies 81 meV per atom above another structure of this formula, one from our own calculations in space group I4/m too but with its atoms arranged differently."]}, "run_times": {"this_property": ["Our DFT code, r²SCAN single point with density of states (10 atoms, 6×6×6 k-mesh, 12×12×12 k-mesh for the density of states): 17 s on 16 vCPUs (AMD EPYC)."]}}